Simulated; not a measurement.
{"formula": "Bi6HgO4(AsO4)4", "space_group": "P-1", "property": "Bader charges", "method": {"name": "r²SCAN, with Bader's analysis of the density", "program": "our DFT code", "known_error": "In our tests on over 100 crystals, our DFT code's and VASP's mean charges of an element differed by 0.01 e in the median, and by about 0.3 e at most, in perchlorates, where our DFT code's match a calculation with all the electrons."}, "notes": ["Sites are numbered by element in the order of the structure's list, and are given only where an element's atoms differ by 0.05 e or more.", "A Bader charge is not an oxidation state: in a salt it's usually smaller, and in an alloy it also counts how the atoms share the space.", "Our own script averages the atoms' charges, and gives any maximum of the density on a bond between two like atoms of a non-metal or metalloid to those atoms.", "The values leave out spin–orbit coupling.", "The remaining notes are on the crystal's structure and ground state.", "With spin–orbit coupling a gap in r²SCAN is usually too narrow, so it needn't be nearer the real one than the gap without."], "caution": "The crystal's structure or ground state is in some doubt; see the notes after the results.", "values": {"mean_charges_e": {"Bi": 2.04, "Hg": 1.18, "As": 2.8, "O": -1.23}, "charges_of_unlike_sites_e": {"Bi1": 2.01, "Bi2": 2.01, "Bi3": 2.1, "O1": -1.26, "O2": -1.17, "O3": -1.23, "O4": -1.24, "O5": -1.25, "O6": -1.2, "O7": -1.24, "O8": -1.23, "O9": -1.23, "O10": -1.26}, "mean_basin_volumes_Å3": {"Bi": 18.7, "Hg": 18.1, "As": 7.7, "O": 14.4}}, "structure": {"cell": {"a": 7.056, "b": 7.698, "c": 9.441, "alpha": 105.25, "beta": 95.53, "gamma": 111.57}, "sites": [["Bi", "2i", 0.1943, 0.712, 0.6728], ["Bi", "2i", 0.3469, 0.1346, 0.5142], ["Bi", "2i", 0.4348, 0.7868, 0.0723], ["Hg", "1a", 0, 0, 0], ["As", "2i", 0.0567, 0.2647, 0.7673], ["As", "2i", 0.3464, 0.396, 0.254], ["O", "2i", 0.0707, 0.8138, 0.4142], ["O", "2i", 0.1042, 0.8342, 0.1238], ["O", "2i", 0.1201, 0.2321, 0.2724], ["O", "2i", 0.1538, 0.5136, 0.8354], ["O", "2i", 0.2451, 0.1772, 0.7593], ["O", "2i", 0.3397, 0.9058, 0.8926], ["O", "2i", 0.3565, 0.3215, 0.0703], ["O", "2i", 0.3528, 0.6253, 0.3067], ["O", "2i", 0.4486, 0.9637, 0.6283], ["O", "2i", 0.4497, 0.6026, 0.6336]], "relaxed_in": "r²SCAN", "starting_structure": "a guess, made by putting other elements into another crystal's structure, and relaxing or resizing it with learned potentials"}, "ground_state": {"method": "r²SCAN", "program": "our DFT code", "energy_above_hull_meV_per_atom": 0, "magnetic_order": "none"}, "notes_on_the_results": {"notes": ["The remaining notes are on the crystal's structure and ground state.", "The ground state's band edges weren't searched for again with spin–orbit coupling, so its gap with that may be too wide.", "Without spin–orbit coupling, a wide gap in r²SCAN of an oxide of Bi is typically within about 10% of the measured edge of absorption."]}, "run_times": {"this_property": ["Our DFT code, r²SCAN single point with Bader charges (31 atoms, 100 k-points): 31 s on 16 vCPUs (Intel Xeon)."]}}